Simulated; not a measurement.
{"series": "Pairs of N on a site of O with a defect on a site of O in crystalline InGaZnO4 with Ga and Zn ordered, at the charge +1", "what_changes": "the partner", "about": "These values are gathered from the members' own records, and the series may have further members that aren't given here. A pair of members is compared in the methods that have both. The methods disagree on it if two put it in opposite orders, each by more than any stated margin, and it's otherwise too close to tell if one is within that margin. Signs are counted likewise. A percentage is null where the mean size is within the margin. Agreement between methods doesn't show that they're right.", "quantities": [{"quantity": "the relaxation volume with the Fermi level tied to the conduction band's edge, in Å³", "methods_and_checks": ["Plane-wave PAW DFT, from supercells' stresses, with each method on its own lattice. Against measurements, and as a share of their mean size, HSE06 missed the volumes of 12 dopants in Si, Ge, GaAs and diamond by 20% on average, the pressure shifts of 16 levels in Si, Ge, GaAs and InP by 19%, and the traceless dipoles of 6 defects in Si and diamond by 26%, with every clear sign right. Most of those levels' shifts are largely the band's own. No other host was checked, and so no oxide or nitride."], "members": [{"member": "F on a site of O", "HSE06": 10.7, "DD-r²SCAN": 10.0, "r²SCAN": 9.5}, {"member": "N on a site of O", "HSE06": 8.4, "DD-r²SCAN": 8.0, "r²SCAN": 7.3}, {"member": "a vacancy of O", "HSE06": 6.7, "DD-r²SCAN": 6.6, "r²SCAN": 6.5}], "agreement": {"margin": 0.7, "all methods": {"on_each_member's_sign": {"agree": 3, "disagree": 0}, "on_each_pair's_order": {"agree": 3, "disagree": 0}}, "DD-r²SCAN against HSE06": {"on_each_member's_sign": {"agree": 3, "disagree": 0}, "on_each_pair's_order": {"agree": 3, "disagree": 0}, "mean_difference": -0.4, "mean_absolute_difference_as_percent_of_the_mean_size": 4.7, "mean_absolute_difference_in_changes_between_members_as_percent_of_their_mean_size": 15.0}, "r²SCAN against HSE06": {"on_each_member's_sign": {"agree": 3, "disagree": 0}, "on_each_pair's_order": {"agree": 3, "disagree": 0}, "mean_difference": -0.833, "mean_absolute_difference_as_percent_of_the_mean_size": 9.7, "mean_absolute_difference_in_changes_between_members_as_percent_of_their_mean_size": 25.0}}}]}